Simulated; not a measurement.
{"formula": "Tl4PaS4", "space_group": "C2/m", "property": "effective masses", "method": {"name": "r²SCAN+rVV10 without spin–orbit coupling or phonons, as the bare bands' conductivity masses, averaged over each edge's carriers at 300 K", "program": "The DFT code and BoltzTraP2 26.3.1", "known_error": "We have no test on magnets or on bands as narrow as its holes', whose masses depend strongly on the functional, and whose real carriers often hop as small polarons."}, "notes": ["A carrier's mass is the harmonic mean over directions.", "The distance to the next band is the least at one k-point, among the states within 0.1 eV of the edge.", "The masses are averaged over magnetic domains.", "The moments are held in their order, which a real crystal may have lost at 300 K. Another order, even of nearly the same energy, can halve or double a heavy mass.", "Values are capped at 50 mₑ. A heavier mass is only rough, and the interpolation's noise can make it far too light.", "In reality an actinide's 5f bands are much changed by spin–orbit coupling and by correlation, which are left out, so the figures for any edge that is made of them are only a rough guide.", "The remaining notes are on the crystal's structure and ground state.", "Few compounds of Pa have been made, so a missing competing phase is likelier than usual.", "A partly filled 5f shell has several states in r²SCAN, and a calculation can end in one that is up to 0.1 eV per atom above the lowest, with another gap and another ranking of the magnetic orders.", "r²SCAN puts the filled 5f levels of protactinium too high and the empty ones too low, so the real gap may be much wider than r²SCAN's.", "The ground state's two gaps alone don't show whether spin–orbit coupling has inverted the bands.", "With spin–orbit coupling a gap in r²SCAN+rVV10 is usually too narrow, unless the bands are inverted, so it needn't be nearer the real one than the gap without.", "r²SCAN+rVV10 can choose the wrong magnetic order, or give one to a crystal that really has none."], "caution": "Some of these results are doubtful; see the notes after them.", "values": {"electron_mass_mₑ": 1.1, "electron_masses_by_direction_mₑ": {"along b": 0.7, "at 18° from a": 1.2, "at 18° from the normal to the ab plane": 2.4}, "electron_mass_within_layers_mₑ": 1.1, "electron_density_of_states_mass_mₑ": 3.3, "effective_density_of_conduction_states_at_300_K_per_cm3": 1.5e+20, "distance_to_the_next_conduction_band_of_its_spin_eV": 0.06, "hole_mass_mₑ": 24, "hole_masses_by_direction_mₑ": {"along b": 10, "along a": 41, "normal to the ab plane": "over 50"}, "hole_mass_within_layers_mₑ": 20, "hole_density_of_states_mass_mₑ": 14, "effective_density_of_valence_states_at_300_K_per_cm3": 1.3e+21, "distance_to_the_next_valence_band_of_its_spin_eV": 1.4}, "structure": {"cell": {"a": 13.788, "b": 4.124, "c": 10.422, "beta": 121.49}, "sites": [["Tl", "4i", 0.1892, 0, 0.7595], ["Tl", "4i", 0.4178, 0, 0.6011], ["Pa", "2a", 0, 0, 0], ["S", "4i", 0.1713, 0, 0.2926], ["S", "4i", 0.394, 0, 0.0563]], "relaxed_in": "r²SCAN+rVV10", "starting_structure": "a guess, made by putting other elements into another crystal's structure, and relaxing or resizing it with learned potentials"}, "ground_state": {"method": "r²SCAN+rVV10", "program": "dft", "energy_above_hull_meV_per_atom": 0, "magnetic_order": "antiferromagnetic"}, "notes_on_the_results": {"notes": ["Spin–orbit coupling, which is left out, takes much of r²SCAN+rVV10's gap, so the real masses may be far from these, and even several times lighter.", "Holes: 10.4 mₑ along b, 41.3 along a and 250 normal to the ab plane, with a harmonic mean of 24.2. Within the layers the mass runs from 10.4 mₑ along b to 220 at 9° from the normal to the ab plane, with a harmonic mean of 20.0, or 17.3 with the heavier counted as 50. Their density-of-states mass, with all bands and valleys, is 13.8 mₑ. At the edge's own wavevector, the next band of its spin lies 2.02 eV lower. Among the states within 0.1 eV of the edge, that vertical distance falls to about 1.40 eV.", "The gap of these bands, 0.35 eV, is well under HSE06's, 1.55, so their edges may be other states than the real ones, or have other shapes.", "The magnetic cell is twice as large as the crystal's primitive cell. That folds the bands, so the next band can be the same one, brought from another wavevector.", "The remaining notes are on the crystal's structure and ground state.", "The ground state's moments on protactinium are the spins alone, without the orbital moments that spin–orbit coupling brings. The real moments on protactinium, and their order, may be quite different, or they may vanish.", "Against the structure on which the magnetic orders were first compared, the lowest one's relaxation strains the crystal by up to 2.9% and shifts atoms by up to 0.04 Å."]}, "run_times": {"this_property": ["r²SCAN+rVV10 single point with band energies, 6 runs (18 atoms, 80 k-points, spin-polarised): from 55 s (bands at 1 k-point) to 3.5 min (bands at 287 k-points) on 16 vCPUs (Intel Xeon), summing to 9.5 min.", "BoltzTraP2, band interpolation and Boltzmann transport (18 atoms, 8 bands, 572 irreducible k-points): 6 s on 4 vCPUs (Intel Xeon).", "Together these used 2.5 vCPU-hours."]}}